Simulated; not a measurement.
{"material": "P-4m2 AlInAs₂(100) [zincblende (110)] on Fd-3m Gd₂Ti₂O₇(110)", "family": "junctions of semiconductors and insulators", "design": {"substrate": "Gd2Ti2O7", "film": "AlInAs2", "fit": 1}, "method": "One abrupt interface between two stoichiometric slabs in vacuum, at 0 K, with the film strained to the substrate. Indices are on the axes of each space group's standard setting. Each crystal was relaxed beforehand in r²SCAN+rVV10 in VASP. The learned potential PET-MAD ranked its faces and endings, and with D3 chose the arrangement, and but for magnetic metals and some other magnets set the film's thinning and inner displacements and each slab's far face, which DFT holds as they are. r²SCAN+rVV10 in our DFT code (PAW, 480 eV, dipole correction) relaxed up to 6 Å on each side of the interface, and the same atoms of each slab alone, for up to three pairs of endings. The values are those of the pair with the highest work of separation less the cost of its two cuts, which is the potential's less what the bare slabs gain in DFT. Band edges are those of the unstrained bulk crystals in HSE06, plus any spin–orbit shift from r²SCAN in VASP, lined up by the atoms' potentials in each slab's middle, and followed to the interface along any field there.", "check_against_measurements": {"summary": "The valence offsets were compared with published measurements on 103 pairs, whatever face was measured, and the conduction offsets on 40, many of them derived from measured gaps. They were 0.91 and 0.93 eV off (root mean square). Half of the valence offsets were within 0.38 eV, but 19 missed by over 1 eV, and the worst by 3.9 eV. Sorted afterwards, those with a face that is said to be made neutral by a partly filled plane, or with a warning of a field, did no better than predicting no change, and those with a gap of over 6 eV were about 1.2 eV off. The work and the dipole are unchecked. About a fifth of the library was added after this comparison: most of its magnets, ordered alloys and semimetals, every crystal of over 24 atoms, and those with Pr, Nd or a noble gas.", "properties": {"valence offset": {"bar": "missed, with a mean error in a change of 0.92 eV, against a bar of 0.35 and 1.76 for predicting no change", "least_change_taken_as_resolved": "0.95 eV"}, "conduction offset": {"bar": "missed, with a mean error in a change of 0.70 eV, against a bar of 0.35 and 1.42 for predicting no change", "least_change_taken_as_resolved": "0.95 eV"}}}, "known_limit": "Where our DFT code holds a lanthanide's 4f shell in the core, it uses pslibrary's PAW files with an added f projector. That projector was set by agreement with VASP, so a repeat in VASP isn't wholly independent.", "warnings": ["Under this face, AlInAs₂'s ordered cell has planes with unlike shares of In and Al, where a random alloy's are alike. So its bare levels and the values belong to this ordering and ending, and needn't be the alloy's.", "The 4f electrons of Gd are held in the core, as for a trivalent atom, by pslibrary's PAW files with an added f projector that was set by agreement with VASP.", "AlInAs₂ is a small ordered cell, which stands for a crystal whose mixed atoms are usually disordered. Its gap and band edges may differ from a random one's by a few tenths of an eV.", "Nothing tests how far the two crystals would react in time, or whether this interface could be grown. Other faces, endings or oxygen contents can give very different values."], "caution": "Some of these results are doubtful; see the notes after them.", "substrate": {"formula": "Gd2Ti2O7", "space_group": "Fd-3m", "lattice_lengths_A": [10.132, 10.132, 10.132], "face": "(110)", "cells_in_the_ending": 1, "outer_planes_before_relaxing": "O₂, GdTi at 0.3 Å, O₂ at 0.7 Å, Gd₂Ti₂O₆ at 2.1 Å (the cut goes through a plane of O₄, and leaves it partly filled, with O₂)", "on_the_relaxed_bare_face": "each element's outermost atom lies at a depth of 0.0 Å for O, 0.3 Å for Gd and 0.4 Å for Ti", "hse06_gap_eV": 4.49, "r2scan_rvv10_gap_without_spin_orbit_coupling_eV": 3.29, "spin_orbit_coupling_included": true, "bare_ionisation_energy_eV": 6.95, "bare_electron_affinity_eV": 2.46}, "film": {"formula": "AlInAs2", "space_group": "P-4m2", "lattice_lengths_A": [4.14, 4.14, 5.898], "face": "(100)", "cells_in_the_ending": 1, "outer_planes_before_relaxing": "AlAs, InAs at 2.1 Å", "on_the_relaxed_bare_face": "each element's outermost atom lies at a depth of 0.0 Å for As, 0.8 Å for Al and 2.3 Å for In", "note": "The lattice lengths are the unstrained crystal's, and the bare levels the strained film's.", "hse06_gap_eV": 1.4, "r2scan_rvv10_gap_without_spin_orbit_coupling_eV": 1.22, "spin_orbit_coupling_included": true, "bare_ionisation_energy_eV": 5.43, "bare_electron_affinity_eV": 4.03}, "fit": "3 cells of AlInAs₂(100) on 1 of Gd₂Ti₂O₇(110), with [011] along [1-10], in 72.6 Å² and 204 atoms; the film is strained by −0.1% and −0.8% in the plane and +0.4% along its normal", "values": {"valence_offset_eV": 2.35, "conduction_offset_eV": -0.75, "work_of_separation_J_per_m2": 0.48, "shortest_distance_across_A": 1.76, "interface_dipole_eV": 0.83, "alignment": "straddling (type I), with the lower conduction edge in AlInAs₂ and the higher valence edge in AlInAs₂"}, "standard_errors": {}, "definitions": {"valence_offset_eV": "The film's valence edge less the substrate's.", "conduction_offset_eV": "The film's conduction edge less the substrate's.", "work_of_separation_J_per_m2": "The energy to part the interface into two relaxed slabs, with the film still strained.", "shortest_distance_across_A": "The shortest distance between an atom of the substrate and one of the film.", "interface_dipole_eV": "How far joining raises the film's levels against the substrate's, from where a common vacuum level puts them."}, "search": ["the learned potential PET-MAD, with D3's dispersion, relaxed 32 placings of 2 pairs of endings, and has a work of separation of 0.95 J/m² for this one", "Gd₂Ti₂O₇ ends, before relaxing and in one cell of its face, in O₂, GdTi at 0.3 Å, O₂ at 0.7 Å, Gd₂Ti₂O₆ at 2.1 Å (the cut goes through a plane of O₄, and leaves it partly filled, with O₂)", "AlInAs₂ ends, before relaxing and in one cell of its face, in AlAs, InAs at 2.1 Å", "AlInAs₂'s indices are on its ordered cell's axes, and its (100) is the (110) face of its parent zincblende", "the potential has no spin, and was given Y in place of Gd"], "other_endings": ["in the same DFT with AlInAs₂ ending in InAs, AlAs at 2.1 Å, which ranks 0.30 J/m² behind: valence offset +2.88 eV, conduction offset −0.22 eV, dipole +1.22 eV and work of separation 0.18 J/m², with a bare ionisation energy of 5.29 eV for AlInAs₂ and As–O nearest across (its joined cell's furthest atom, of In, moved 0.46 Å; less sure, for a field in a slab, next to no gap in the joined cell and an unsettled relaxation)"], "bonding": "shortest distance across 1.76 Å (Al–O, the film's atom first); contacts within 1.17 times their covalent radii and 0.7 Å of both atoms' shortest: Al–O 2.8 per nm² at 1.76–1.81 Å, As–O 1.4 per nm² at 1.88 Å, As–Gd 1.4 per nm² at 2.98 Å", "structure": {"cell_A": [[7.165, 0.0, 0.0], [0.0, 10.132, 0.0], [0.0, 0.0, 60.48]], "symbols": "O O Gd Ti O O Gd Gd Ti Ti O O O O O O O O O O Gd Gd Ti Ti O O O O Gd Gd Ti Ti O O O O O O O O O O Gd Gd Ti Ti O O O O Gd Gd Ti Ti O O O O O O O O O O Gd Gd Ti Ti O O O O Gd Gd Ti Ti O O O O O O O O O O Gd Gd Ti Ti O O O O Gd Gd Ti Ti O O O O O O O O O O Gd Gd Ti Ti O O O O Gd Gd Ti Ti O O O O O O O O Gd Ti O O In As Al As In As Al As In As Al As In As Al As In As Al As In As Al As In As Al As In As Al As In As Al As In As Al As In As Al As In As Al As In As Al As In As Al As In As Al As In As Al As In As Al As In As Al As", "substrate_atoms": 132, "positions_from_the_learned_potential_A": [[2.02, 7.67, 7.05], [5.14, 7.67, 7.05], [7.16, 9.12, 7.37], [3.58, 8.65, 7.4], [5.0, 0.04, 7.58], [2.17, 0.04, 7.58], [5.36, 6.44, 9.02], [1.81, 6.44, 9.02], [5.28, 1.11, 9.08], [1.88, 1.1, 9.08], [7.16, 7.86, 9.06], [3.58, 5.24, 9.0], [3.58, 1.97, 8.99], [0.0, 0.84, 8.71], [3.58, 8.11, 9.11], [7.16, 4.92, 8.93], [5.14, 10.13, 10.51], [5.71, 2.63, 10.3], [1.45, 2.63, 10.3], [2.02, 10.12, 10.51], [3.58, 3.73, 10.5], [0.0, 8.75, 11.0], [3.58, 8.81, 10.97], [0.0, 3.93, 10.48], [2.13, 7.63, 11.16], [1.45, 5.11, 11.12], [5.72, 5.11, 11.11], [5.04, 7.63, 11.16], [1.73, 1.42, 12.57], [5.43, 1.41, 12.58], [1.81, 6.25, 12.59], [5.38, 6.26, 12.59], [3.58, 2.61, 12.5], [7.16, 0.07, 12.62], [7.16, 7.16, 12.6], [3.58, 5.59, 12.63], [7.16, 3.01, 12.56], [3.58, 9.74, 12.56], [1.46, 5.07, 14.02], [2.12, 7.6, 14.02], [5.04, 7.6, 14.02], [5.7, 5.07, 14.02], [0.0, 8.87, 14.35], [3.58, 3.8, 14.35], [0.0, 3.8, 14.35], [3.58, 8.87, 14.35], [5.7, 2.53, 14.68], [5.04, 0.0, 14.68], [2.12, 0.0, 14.68], [1.46, 2.53, 14.68], [5.37, 6.33, 16.14], [1.79, 6.33, 16.14], [5.37, 1.27, 16.14], [1.79, 1.27, 16.14], [0.0, 7.6, 16.14], [3.58, 5.07, 16.14], [3.58, 2.07, 16.14], [0.0, 0.47, 16.14], [3.58, 8.07, 16.14], [0.0, 4.6, 16.14], [5.04, 0.0, 17.6], [5.7, 2.53, 17.6], [1.46, 2.53, 17.6], [2.12, 0.0, 17.6], [3.58, 3.8, 17.94], [0.0, 8.87, 17.94], [3.58, 8.87, 17.94], [0.0, 3.8, 17.94], [2.12, 7.6, 18.27], [1.46, 5.07, 18.27], [5.7, 5.07, 18.27], [5.04, 7.6, 18.27], [1.79, 1.27, 19.73], [5.37, 1.27, 19.73], [1.79, 6.33, 19.73], [5.37, 6.33, 19.73], [3.58, 2.53, 19.73], [0.0, 0.0, 19.73], [0.0, 7.13, 19.73], [3.58, 5.53, 19.73], [0.0, 3.0, 19.73], [3.58, 9.66, 19.73], [1.46, 5.07, 21.19], [2.12, 7.6, 21.19], [5.04, 7.6, 21.19], [5.7, 5.07, 21.19], [0.0, 8.87, 21.52], [3.58, 3.8, 21.52], [0.0, 3.8, 21.52], [3.58, 8.87, 21.52], [5.7, 2.53, 21.85], [5.04, 0.0, 21.85], [2.12, 0.0, 21.85], [1.46, 2.53, 21.85], [5.36, 6.4, 23.15], [1.86, 6.46, 23.2], [5.41, 1.21, 23.23], [1.81, 1.23, 23.23], [0.0, 7.64, 23.37], [3.6, 5.11, 23.26], [3.57, 2.1, 23.31], [0.0, 0.52, 23.27], [3.61, 8.06, 23.34], [7.13, 4.64, 23.32], [5.04, 0.02, 24.75], [5.68, 2.56, 24.76], [1.44, 2.55, 24.77], [2.09, 0.02, 24.77], [3.58, 3.72, 24.93], [7.16, 8.8, 25.31], [3.58, 9.06, 25.29], [7.15, 3.72, 24.92], [2.15, 7.67, 25.55], [1.56, 5.06, 25.3], [5.66, 5.07, 25.4], [5.04, 7.7, 25.68], [1.78, 1.28, 26.77], [5.33, 1.33, 26.78], [1.77, 6.22, 26.65], [5.47, 6.26, 26.73], [3.51, 2.74, 26.84], [7.12, 0.16, 26.83], [0.05, 7.0, 26.87], [3.62, 5.72, 27.06], [7.1, 3.05, 26.86], [3.57, 9.98, 26.91], [1.38, 5.02, 28.18], [5.86, 5.26, 28.61], [3.45, 4.05, 28.57], [0.08, 3.81, 28.47], [5.33, 2.56, 28.85], [1.61, 2.56, 28.99], [6.67, 8.52, 52.78], [4.35, 9.42, 53.43], [3.44, 8.78, 51.24], [1.15, 9.69, 51.17], [7.02, 8.77, 49.07], [4.51, 9.53, 49.1], [3.44, 8.78, 47.01], [1.16, 9.7, 47.01], [7.03, 8.78, 44.94], [4.53, 9.54, 44.93], [3.44, 8.78, 42.86], [1.16, 9.7, 42.86], [7.03, 8.78, 40.78], [4.53, 9.54, 40.78], [3.44, 8.78, 38.7], [1.16, 9.7, 38.7], [7.03, 8.78, 36.62], [4.53, 9.54, 36.62], [3.43, 8.76, 34.59], [1.14, 9.67, 34.5], [7.13, 8.79, 32.33], [4.59, 9.51, 32.53], [3.06, 8.68, 30.87], [1.0, 9.52, 30.01], [1.89, 5.15, 52.78], [6.74, 6.04, 53.43], [5.83, 5.4, 51.24], [3.54, 6.31, 51.17], [2.24, 5.39, 49.07], [6.9, 6.15, 49.1], [5.83, 5.4, 47.01], [3.54, 6.32, 47.01], [2.25, 5.4, 44.94], [6.92, 6.17, 44.93], [5.83, 5.4, 42.86], [3.54, 6.32, 42.86], [2.25, 5.4, 40.78], [6.92, 6.17, 40.78], [5.83, 5.4, 38.7], [3.54, 6.32, 38.7], [2.25, 5.4, 36.62], [6.92, 6.17, 36.62], [5.84, 5.44, 34.52], [3.54, 6.3, 34.55], [2.27, 5.41, 32.47], [6.95, 6.19, 32.41], [5.67, 5.52, 30.43], [3.41, 6.38, 30.33], [4.28, 1.77, 52.78], [1.96, 2.66, 53.43], [1.05, 2.02, 51.24], [5.93, 2.94, 51.17], [4.63, 2.02, 49.07], [2.12, 2.77, 49.1], [1.06, 2.02, 47.01], [5.93, 2.94, 47.01], [4.64, 2.02, 44.94], [2.14, 2.79, 44.93], [1.06, 2.02, 42.86], [5.93, 2.94, 42.86], [4.64, 2.02, 40.78], [2.14, 2.79, 40.78], [1.06, 2.02, 38.7], [5.93, 2.94, 38.7], [4.64, 2.02, 36.62], [2.14, 2.79, 36.62], [1.06, 1.99, 34.57], [5.96, 2.97, 34.55], [4.54, 1.94, 32.65], [2.11, 2.79, 32.48], [1.13, 1.75, 30.5], [5.95, 2.91, 30.58]], "relaxed_positions_A": [[2.02, 7.67, 7.05], [5.14, 7.67, 7.05], [7.16, 9.12, 7.37], [3.58, 8.65, 7.4], [5.0, 0.04, 7.58], [2.17, 0.04, 7.58], [5.36, 6.44, 9.02], [1.81, 6.44, 9.02], [5.28, 1.11, 9.08], [1.88, 1.1, 9.08], [7.16, 7.86, 9.06], [3.58, 5.24, 9.0], [3.58, 1.97, 8.99], [0.0, 0.84, 8.71], [3.58, 8.11, 9.11], [7.16, 4.92, 8.93], [5.14, 10.13, 10.51], [5.71, 2.63, 10.3], [1.45, 2.63, 10.3], [2.02, 10.12, 10.51], [3.58, 3.73, 10.5], [0.0, 8.75, 11.0], [3.58, 8.81, 10.97], [0.0, 3.93, 10.48], [2.13, 7.63, 11.16], [1.45, 5.11, 11.12], [5.72, 5.11, 11.11], [5.04, 7.63, 11.16], [1.73, 1.42, 12.57], [5.43, 1.41, 12.58], [1.81, 6.25, 12.59], [5.38, 6.26, 12.59], [3.58, 2.61, 12.5], [7.16, 0.07, 12.62], [7.16, 7.16, 12.6], [3.58, 5.59, 12.63], [7.16, 3.01, 12.56], [3.58, 9.74, 12.56], [1.46, 5.07, 14.02], [2.12, 7.6, 14.02], [5.04, 7.6, 14.02], [5.7, 5.07, 14.02], [0.0, 8.87, 14.35], [3.58, 3.8, 14.35], [0.0, 3.8, 14.35], [3.58, 8.87, 14.35], [5.7, 2.53, 14.68], [5.04, 0.0, 14.68], [2.12, 0.0, 14.68], [1.46, 2.53, 14.68], [5.37, 6.33, 16.14], [1.79, 6.33, 16.14], [5.37, 1.27, 16.14], [1.79, 1.27, 16.14], [0.0, 7.6, 16.14], [3.58, 5.07, 16.14], [3.58, 2.07, 16.14], [0.0, 0.47, 16.14], [3.58, 8.07, 16.14], [0.0, 4.6, 16.14], [5.04, 0.0, 17.6], [5.7, 2.53, 17.6], [1.46, 2.53, 17.6], [2.12, 0.0, 17.6], [3.58, 3.8, 17.94], [0.0, 8.87, 17.94], [3.58, 8.87, 17.94], [0.0, 3.8, 17.94], [2.12, 7.6, 18.27], [1.46, 5.07, 18.27], [5.7, 5.07, 18.27], [5.04, 7.6, 18.27], [1.79, 1.27, 19.73], [5.37, 1.27, 19.73], [1.79, 6.33, 19.73], [5.37, 6.33, 19.73], [3.58, 2.53, 19.73], [0.0, 0.0, 19.73], [0.0, 7.13, 19.73], [3.58, 5.53, 19.73], [0.0, 3.0, 19.73], [3.58, 9.66, 19.73], [1.46, 5.07, 21.19], [2.12, 7.6, 21.19], [5.04, 7.6, 21.19], [5.7, 5.07, 21.19], [0.0, 8.87, 21.52], [3.58, 3.8, 21.52], [0.0, 3.8, 21.52], [3.58, 8.87, 21.52], [5.7, 2.53, 21.85], [5.04, 0.0, 21.85], [2.12, 0.0, 21.85], [1.46, 2.53, 21.85], [5.36, 6.41, 23.24], [1.86, 6.45, 23.26], [5.4, 1.23, 23.27], [1.78, 1.23, 23.27], [0.01, 7.66, 23.38], [3.6, 5.1, 23.29], [3.58, 2.07, 23.3], [0.0, 0.54, 23.27], [3.6, 8.07, 23.32], [7.14, 4.62, 23.31], [5.06, -0.02, 24.77], [5.66, 2.51, 24.78], [1.47, 2.51, 24.79], [2.1, -0.02, 24.78], [3.59, 3.71, 25.0], [7.16, 8.76, 25.36], [3.59, 9.01, 25.3], [7.16, 3.71, 24.95], [2.16, 7.62, 25.55], [1.54, 5.04, 25.32], [5.67, 5.02, 25.42], [5.03, 7.62, 25.61], [1.78, 1.25, 26.8], [5.34, 1.29, 26.81], [1.76, 6.18, 26.7], [5.47, 6.22, 26.77], [3.53, 2.7, 26.92], [7.13, 0.09, 26.94], [0.04, 6.98, 26.89], [3.62, 5.62, 27.02], [7.12, 2.98, 26.86], [3.58, 9.9, 26.93], [1.39, 5.04, 28.24], [5.82, 5.29, 28.67], [3.44, 4.03, 28.65], [0.03, 3.82, 28.46], [5.41, 2.59, 28.93], [1.62, 2.55, 29.02], [6.63, 8.58, 52.84], [4.31, 9.47, 53.5], [3.41, 8.83, 51.3], [1.12, 9.74, 51.23], [6.98, 8.82, 49.13], [4.47, 9.58, 49.17], [3.41, 8.83, 47.08], [1.12, 9.75, 47.08], [6.99, 8.83, 45.0], [4.49, 9.6, 45.0], [3.41, 8.83, 42.92], [1.12, 9.75, 42.92], [6.99, 8.83, 40.84], [4.49, 9.6, 40.84], [3.41, 8.83, 38.76], [1.12, 9.75, 38.76], [6.99, 8.83, 36.69], [4.49, 9.6, 36.68], [3.39, 8.81, 34.65], [1.1, 9.73, 34.57], [7.08, 8.85, 32.38], [4.55, 9.58, 32.62], [3.07, 8.78, 30.89], [0.96, 9.56, 30.08], [1.85, 5.2, 52.84], [6.7, 6.09, 53.5], [5.79, 5.45, 51.3], [3.5, 6.37, 51.23], [2.2, 5.45, 49.13], [6.86, 6.21, 49.17], [5.79, 5.46, 47.08], [3.51, 6.37, 47.08], [2.21, 5.46, 45.0], [6.88, 6.22, 45.0], [5.79, 5.46, 42.92], [3.51, 6.37, 42.92], [2.21, 5.46, 40.84], [6.88, 6.22, 40.84], [5.79, 5.46, 38.76], [3.51, 6.37, 38.76], [2.21, 5.46, 36.69], [6.88, 6.22, 36.68], [5.8, 5.49, 34.58], [3.5, 6.35, 34.59], [2.25, 5.5, 32.46], [6.91, 6.24, 32.47], [5.66, 5.56, 30.45], [3.42, 6.49, 30.34], [4.24, 1.82, 52.84], [1.92, 2.72, 53.5], [1.02, 2.08, 51.3], [5.89, 2.99, 51.23], [4.59, 2.07, 49.13], [2.08, 2.83, 49.17], [1.02, 2.08, 47.08], [5.9, 3.0, 47.08], [4.6, 2.08, 45.0], [2.11, 2.84, 45.0], [1.02, 2.08, 42.92], [5.9, 3.0, 42.92], [4.6, 2.08, 40.84], [2.11, 2.84, 40.84], [1.02, 2.08, 38.76], [5.9, 3.0, 38.76], [4.6, 2.08, 36.69], [2.11, 2.84, 36.68], [1.02, 2.06, 34.62], [5.91, 3.02, 34.61], [4.49, 2.02, 32.68], [2.05, 2.87, 32.53], [1.08, 1.82, 30.53], [5.96, 2.99, 30.68]], "largest_force_eV_per_A": 0.125}, "notes_on_the_results": {"warnings": ["The slab of Gd₂Ti₂O₇ carries a field, by which its levels are put 0.14 eV lower at the interface than in its middle. The values are less sure for that.", "Gd₂Ti₂O₇'s bare levels, and so the dipole, are those of its partly filled plane, and may be far from a real surface's. So may the line-up, where the crystals hardly bond.", "The joined cell has next to no gap in r²SCAN, so the offsets depend on how the states there are filled.", "Relaxation hadn't settled in the joined cell (0.12 eV/Å)."]}, "run_times": ["structure search with the learned potential PET-MAD and D3 (204 atoms): 862 s on 16 vCPUs (AMD EPYC).", "r²SCAN+rVV10 potentials and edges of a bulk crystal in our DFT code (22 atoms): 9 s on 16 vCPUs (AMD EPYC).", "HSE06 band edges of a bulk crystal in our DFT code (22 atoms): 91 s on 60 vCPUs (AMD EPYC).", "r²SCAN+rVV10 potentials and edges of a bulk crystal in our DFT code (4 atoms): 4 s on 16 vCPUs (AMD EPYC).", "HSE06 band edges of a bulk crystal in our DFT code (4 atoms): 7 s on 16 vCPUs (AMD EPYC).", "r²SCAN+rVV10 relaxation of a slab in our DFT code, 7 runs (132 to 204 atoms): 854 to 9,706 s each on 16 vCPUs (AMD EPYC, Intel Xeon).", "r²SCAN+rVV10 single point of a slab in our DFT code, 3 runs (132 to 204 atoms): 258 to 5,963 s each on 16 vCPUs (AMD EPYC).", "r²SCAN+rVV10 relaxation of a slab in our DFT code, 2 runs (72 atoms): 28 to 68 s each on 16 vCPUs (AMD EPYC).", "r²SCAN+rVV10 single point of a slab in our DFT code, 2 runs (72 atoms): 47 to 67 s each on 16 vCPUs (AMD EPYC)."]}